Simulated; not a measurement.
{"formula": "La10ZnSi5", "space_group": "Fmm2", "property": "orbital make-up of the electronic states", "method": {"name": "r²SCAN, with Löwdin's projections of the states", "program": "our DFT code", "known_error": "In our tests on 61 crystals, our DFT code and VASP agreed within 0.05 eV on a centre and 1 point on a share nine times in ten, but another choice of orbitals often changes a share by 10 to 60% of itself, and typically moves a centre by 0.1 eV, or by 0.3 for an early metal's d and 0.7 for a metal's p."}, "notes": ["Our DFT code projects the states on free atoms' orbitals, made orthogonal by Löwdin's method, and our own script averages over energy, so counts and shares are approximate.", "The remaining notes are on the crystal's structure and ground state.", "r²SCAN can give a metal moments that are too large, or that the real one lacks, and can choose the wrong order."], "caution": "The crystal's structure or ground state is in some doubt; see the notes after the results.", "structure": {"cell": {"a": 11.326, "b": 14.063, "c": 11.444}, "sites": [["La", "8c", 0, 0.1497, 0], ["La", "8c", 0, 0.1503, 0.3459], ["La", "8d", 0.2547, 0, 0.9249], ["La", "16e", 0.1809, 0.1477, 0.6786], ["Zn", "4a", 0, 0, 0.5668], ["Si", "4a", 0, 0, 0.7935], ["Si", "8b", 0.25, 0.25, 0.4263], ["Si", "8d", 0.1111, 0, 0.1728]], "relaxed_in": "r²SCAN", "starting_structure": "a guess, made by putting other elements into another crystal's structure, and relaxing or resizing it with learned potentials"}, "values": {"filled_shells": null, "shares_at_the_fermi_level_percent": null}, "ground_state": {"method": "r²SCAN", "program": "our DFT code", "energy_above_hull_meV_per_atom": 9, "magnetic_order": "ferromagnetic", "kind_of_order_is_decided_in_this_method": false}, "notes_on_the_results": {"notes": ["A run for this analysis departs from the ground state's: a moment differs by 0.28 μB. So one of the two isn't converged, or they are in different states. For that reason its figures, which follow, don't count as the crystal's values. Filled states per atom, of the shells that this analysis covers, with their centre, and in brackets their mean energies around the 10% and the 90% mark: La 5d, 2.3 electrons at −1.47 eV (−5.15 to −0.19); La 4f, 0.1 electrons at −1.15 eV (−3.72 to −0.16); Zn 3d, 9.9 electrons at −7.06 eV (−7.27 to −6.84); Si 3p, 2.9 electrons at −1.92 eV (−3.27 to −0.95). Energies are from the Fermi level, and states are counted down to −12 eV, or −17 for La 5d, Zn 3d and Si 3p. A shell may have gaps between its marks, and a little weight in a distant band can pull either one far out. The d shell of La is wide enough to take in part of its neighbours' states, so its count can be too high. The f shell of La is empty in the free atom, so what is counted in it is mixed in from other states, and depends much on the projection.", "A run for this analysis departs from the ground state's: a moment differs by 0.28 μB. So one of the two isn't converged, or they are in different states. For that reason its figures, which follow, don't count as the crystal's values. States at the Fermi level, per eV and per atom of each element: La 5d 0.974, La 4f 0.080, Zn 3d 0.015 and Si 3p 0.153. So the states there are 78% La 5d, 6% La 4f, 6% Si 3p and 9% in other orbitals. The d shell of La is wide enough to take in part of its neighbours' states, so its share can be too high. The f shell of La is empty in the free atom, so its share depends much on the projection. All the states, of both spins, per eV and atom: 0.779 at the Fermi level. Below it they average 0.974 over 0.3 eV and 0.830 over 1.5 eV, and above it 0.947 and 1.096. Within 1.5 eV of the Fermi level, and averaged over about 0.1 eV, that density is highest (1.62) at the upper end of that range. It is lowest (0.26) at −0.95 eV.", "The remaining notes are on the crystal's structure and ground state.", "The magnetic order is undecided, since the lowest states are too close to rank with confidence."]}, "run_times": {"this_property": ["Our DFT code, r²SCAN single point with density of states, 3 runs (16 atoms, 10×10×10 k-mesh for the density of states, spin-polarised): from 6.8 min (5×5×5 k-mesh) to 22 min (8×8×8 k-mesh) on 16 vCPUs (AMD EPYC), summing to 37 min.", "Our DFT code, r²SCAN single point with density of states (16 atoms, 8×8×8 k-mesh, 10×10×10 k-mesh for the density of states, spin-polarised): 5.4 min on 32 vCPUs (AMD EPYC).", "Together these used 13 vCPU-hours."]}}